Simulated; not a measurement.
{"property": "segregation of a dopant, solute or vacancy to a planar fault", "host": "Pt", "host_structure": "fcc", "fault": "top of the slip by 1/6[1 1 -2] on (1 1 1)", "guest": "Si on a site of Pt", "series": ["Guests on sites of Pt at the top of the slip by 1/6[1 1 -2] on (1 1 1) in fcc Pt"], "definition": "A segregation energy is that of the cell with the guest at a site, less that with it at the reference, 10.3 Å from the fault's middle. A negative one means that the fault binds the guest. The crystal has slipped by 0.88 of the vector, where its energy is highest, so a negative one lowers the barrier to slip.", "method": "r²SCAN, with plane waves and PAW, in a fixed periodic cell of 120 sites, in which the faults lie 23 Å apart and the guest 9.7 Å from its images. The learned potential PET-MAD, which knows no charge, relaxed 15 starts, with the guest or its neighbours pushed off each site. r²SCAN relaxed every atom, from each ideal site and from a form off it, keeping each start's symmetry, with each atomic plane's centre held sideways. The plane waves faded out smoothly about a cutoff of 570 eV, with Gaussian smearing of 0.2 eV, and energies are taken to zero width. It was relaxed on 4×4×1 k-points, and its energy is on 7×7×2. The DFT code's search for lower electronic states ran on each final structure, on the coarser mesh, and included magnetic ones. PBEsol and RPBE repeated the main sites as single points on r²SCAN's structures, at 330 and 330 eV. The structures were scaled by 0.994 for PBEsol and 1.013 for RPBE, which brings the pure host to that functional's own volume. There is no spin–orbit coupling, and no vibration or temperature. Neighbours are listed out to 3.40 Å, or to 1.22 times the nearest one's distance if that is more.", "known_errors": "These segregation energies haven't been checked against measurements. Wider or longer cells, or denser k-meshes, moved the energies of ten substitutional solutes in nonmagnetic elemental metals by 0.005 eV (5%) on average, and at most by 0.02. Larger cells weren't tried in compounds. A search with three times the starts and no symmetry changed one of 13 cases drawn at random, none of them an interstitial, by over 0.01 eV. That was Ni in TiN, by 0.06, which can leave its site in several directions. A metal's expansion is an estimate, corrected by the finer mesh's stress and a guessed stiffness, and can differ by 0.05 Å from its relaxed structure's.", "segregation_energy_on_the_site_nearest_the_fault's_middle_eV": {"r2SCAN": -0.11, "PBEsol": 0.09, "RPBE": -0.086}, "agreement": "The methods disagree on the sign. They span 0.2, or 210% of their mean size.", "sites": [{"height_ang": -1.17, "segregation_energy_eV": {"r2SCAN": -0.11, "PBEsol": 0.09, "RPBE": -0.086}, "r2SCAN": {"without_the_guest": {"neighbours_ang": "8 Pt at 2.787, 3 Pt at 2.806, 1 Pt at 2.950", "bader_charge_e": -0.01}, "neighbours_ang": "1 Pt at 2.446, 1 Pt at 2.453, 1 Pt at 2.477, 1 Pt at 2.513, 1 Pt at 2.521, 1 Pt at 2.579, 1 Pt at 2.637, 1 Pt at 3.022, 1 Pt at 3.082, 1 Pt at 3.167, 1 Pt at 3.233, 1 Pt at 3.273", "move_off_the_site_ang": 0.51, "bader_charge_e": 1.46, "segregation_on_the_coarser_mesh_eV": -0.079}}, {"height_ang": -3.47, "segregation_energy_eV": {"r2SCAN": -0.012, "PBEsol": -0.023, "RPBE": -0.022}, "r2SCAN": {"without_the_guest": {"neighbours_ang": "3 Pt at 2.782, 6 Pt at 2.787, 3 Pt at 2.806", "bader_charge_e": 0.01}, "neighbours_ang": "1 Pt at 2.617, 2 Pt at 2.630, 1 Pt at 2.670, 1 Pt at 2.683, 2 Pt at 2.759, 1 Pt at 2.782, 1 Pt at 2.797, 1 Pt at 2.823, 1 Pt at 2.836, 1 Pt at 2.879", "move_off_the_site_ang": 0.17, "bader_charge_e": 1.09, "segregation_on_the_coarser_mesh_eV": -0.004}}, {"height_ang": -5.74, "segregation_energy_eV": {"r2SCAN": -0.018}, "r2SCAN": {"without_the_guest": {"neighbours_ang": "6 Pt at 2.784, 6 Pt at 2.787", "bader_charge_e": 0.0}, "neighbours_ang": "1 Pt at 2.680, 2 Pt at 2.692, 2 Pt at 2.732, 4 Pt at 2.737, 2 Pt at 2.743, 1 Pt at 2.748", "move_off_the_site_ang": 0.03, "bader_charge_e": 1.08, "segregation_on_the_coarser_mesh_eV": -0.024}}, {"height_ang": -8.01, "segregation_energy_eV": {"r2SCAN": -0.007}, "r2SCAN": {"without_the_guest": {"neighbours_ang": "12 Pt at 2.786", "bader_charge_e": 0.0}, "neighbours_ang": "2 Pt at 2.705, 1 Pt at 2.710, 1 Pt at 2.716, 2 Pt at 2.721, 1 Pt at 2.730, 2 Pt at 2.739, 2 Pt at 2.742, 1 Pt at 2.752", "move_off_the_site_ang": 0.01, "bader_charge_e": 1.07, "segregation_on_the_coarser_mesh_eV": -0.014}}, {"height_ang": -10.29, "role": "the reference", "stands_at_eV": 0.0, "r2SCAN": {"without_the_guest": {"neighbours_ang": "12 Pt at 2.787", "bader_charge_e": 0.0}, "neighbours_ang": "1 Pt at 2.701, 1 Pt at 2.708, 3 Pt at 2.720, 2 Pt at 2.725, 1 Pt at 2.730, 1 Pt at 2.739, 1 Pt at 2.745, 2 Pt at 2.752", "move_off_the_site_ang": 0.02, "bader_charge_e": 1.07}}], "change_in_the_fault's_energy_for_each_percent_of_those_sites_mJ_per_m2": {"about": "It's an estimate for dilute guests spread at random, with no segregation. One part sums the energies on the 6 atomic planes of Pt nearest the fault, and is uncertain by about 1.0, from the reference alone. The other is from the fault's own stress, as each per cent changes the lattice by −0.062%, taken as alike along all axes.", "r2SCAN": -9.4, "its_parts": {"from_the_sites": -6.7, "from_the_lattice": -2.7}}, "relaxation_volume_at_the_reference_from_the_cell's_pressure_r2SCAN_ang3": -2.9, "clean_fault_r2SCAN": {"energy_mJ_per_m2": 338, "expansion_along_the_normal_ang": 0.09, "volume_for_each_site_ang3": 15.37}, "perfect_crystal_r2SCAN": {"space_group": "Fm-3m (225)", "unstrained_cell_to_which_the_indices_refer": {"a_ang": 3.942, "b_ang": 3.942, "c_ang": 3.942, "alpha": 90.0, "beta": 90.0, "gamma": 90.0}, "bulk_modulus_at_fixed_shape_and_sites_GPa": 271}, "structures_r2SCAN": {"about": "The atoms are those nearest the guest, in Å from it, with z along the fault's normal.", "cell_ang": [[8.361, -4.827, 0.0], [0.0, 9.655, 0.0], [-0.167, 1.513, 22.847]], "at_a_height_of_-1.17_ang": ["Si 0.000 0.000 0.000", "Pt 1.327 -0.619 1.959", "Pt -2.387 0.398 -0.402", "Pt 2.419 0.369 -0.381", "Pt -1.288 -2.119 -0.407", "Pt -0.098 1.782 1.781", "Pt -1.538 -0.617 1.976", "Pt 1.450 -2.163 -0.417", "Pt -1.291 -0.483 -2.690", "Pt 1.413 -0.490 -2.695", "Pt -1.307 2.852 -0.436", "Pt 1.461 2.854 -0.410", "Pt 0.059 1.930 -2.644", "Pt -0.120 -3.020 1.953", "Pt 2.701 1.864 1.927", "Pt -2.917 1.840 1.925", "Pt 0.056 -2.923 -2.727", "Pt -0.104 0.229 4.233", "Pt -2.734 1.933 -2.689", "Pt 2.848 1.929 -2.665", "Pt 2.676 -2.992 1.935", "Pt 0.068 -4.490 -0.421", "Pt 4.098 -0.552 1.907", "Pt -2.897 -2.986 1.942", "Pt -4.093 -2.103 -0.395", "Pt -2.726 -2.909 -2.689", "Pt -1.503 4.228 1.927", "Pt 2.842 -2.919 -2.705", "Pt -4.070 -0.492 -2.682", "Pt 1.277 -2.194 4.253"], "at_the_reference": ["Si 0.000 0.000 0.000", "Pt 0.008 1.563 -2.203", "Pt -1.357 -0.799 -2.203", "Pt 1.371 -0.799 -2.207", "Pt 1.368 0.775 2.220", "Pt -1.358 0.775 2.228", "Pt -1.360 2.359 0.014", "Pt 0.005 -1.585 2.219", "Pt -2.730 -0.014 0.012", "Pt 1.380 2.366 0.010", "Pt 2.745 -0.011 0.007", "Pt -1.365 -2.389 0.009", "Pt 1.376 -2.384 0.007", "Pt -2.810 1.617 -2.267", "Pt 2.823 1.618 -2.269", "Pt 0.008 3.244 2.288", "Pt 0.005 -3.266 -2.268", "Pt -2.812 -1.639 2.287", "Pt 2.824 -1.637 2.284", "Pt -1.388 0.794 -4.504", "Pt -1.394 3.983 -2.256", "Pt 1.402 0.795 -4.507", "Pt 0.006 -1.622 -4.506", "Pt -4.153 -0.794 -2.257", "Pt -2.752 3.199 2.277", "Pt 0.007 1.600 4.522", "Pt -4.151 0.775 2.276", "Pt -1.388 -0.817 4.522", "Pt 1.400 -0.816 4.518", "Pt -2.755 -3.221 -2.258"]}, "run_times": ["r²SCAN relaxation of the perfect crystal, in the DFT code (1 atoms): 16 s on 8 vCPUs (AMD EPYC).", "r²SCAN single points of the perfect crystal, in the DFT code (10 atoms): 279 s on 8 vCPUs (AMD EPYC).", "r²SCAN relaxations and single points along a slip, in the DFT code, 2 runs (10 atoms): 552 to 7,448 s each on 16 vCPUs (Intel Xeon, Intel Xeon 6975P-C).", "a search of a guest's sites and forms on the learned potential PET-MAD (120 atoms): 54 s on 16 vCPUs (Intel Xeon).", "r²SCAN runs of the wide cell without a guest, in the DFT code, 2 runs (120 atoms): 346 to 2,115 s each on 16 vCPUs (AMD EPYC, Intel Xeon 6975P-C).", "r²SCAN relaxation and single point of a guest at one site, in the DFT code, 10 runs (120 atoms): 88 to 124 s each on one H100.", "PBEsol search for the perfect crystal's volume, in the DFT code (1 atoms): 5 s on 8 vCPUs (AMD EPYC).", "PBEsol single points on r²SCAN's structures, in the DFT code, 3 runs (120 atoms): 1,069 to 1,705 s each on 16 vCPUs (Intel Xeon).", "RPBE search for the perfect crystal's volume, in the DFT code (1 atoms): 5 s on 8 vCPUs (AMD EPYC).", "RPBE single points on r²SCAN's structures, in the DFT code, 3 runs (120 atoms): 1,280 to 1,424 s each on 16 vCPUs (Intel Xeon)."]}